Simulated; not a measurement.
{"formula": "RbSr2IO6", "space_group": "P2_1/c", "property": "Bader charges", "method": {"name": "r²SCAN, with Bader's analysis of the density", "program": "our DFT code", "known_error": "In our tests on over 100 crystals, our DFT code's and VASP's mean charges of an element differed by 0.01 e in the median, and by about 0.3 e at most, in perchlorates, where our DFT code's match a calculation with all the electrons."}, "notes": ["A Bader charge is not an oxidation state: in a salt it's usually smaller, and in an alloy it also counts how the atoms share the space.", "Our own script averages the atoms' charges, and gives any maximum of the density on a bond between two like atoms of a non-metal or metalloid to those atoms.", "The values leave out spin–orbit coupling.", "The remaining notes are on the crystal's structure and ground state.", "The gap in r²SCAN is typically 20 to 30% too narrow, by our tests."], "structure": {"cell": {"a": 5.897, "b": 6.406, "c": 10.314, "beta": 123.47}, "sites": [["Rb", "2a", 0, 0, 0], ["Sr", "4e", 0.218, 0.0302, 0.729], ["I", "2d", 0.5, 0, 0.5], ["O", "4e", 0.211, 0.1529, 0.4805], ["O", "4e", 0.2487, 0.7164, 0.8812], ["O", "4e", 0.4385, 0.1223, 0.3163]], "relaxed_in": "r²SCAN", "starting_structure": "a guess, made by putting other elements into another crystal's structure, and relaxing or resizing it with learned potentials"}, "values": {"mean_charges_e": {"Rb": 0.85, "Sr": 1.65, "I": 3.63, "O": -1.3}, "mean_basin_volumes_Å3": {"Rb": 24.1, "Sr": 17.9, "I": 8.4, "O": 15.7}}, "ground_state": {"method": "r²SCAN", "program": "our DFT code", "energy_above_hull_meV_per_atom": 0, "magnetic_order": "none"}, "run_times": {"this_property": ["Our DFT code, r²SCAN single point with Bader charges (20 atoms, 120 k-points): 18 s on 16 vCPUs (Intel Xeon)."]}}